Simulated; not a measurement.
{"formula": "Cs2NpAt6", "space_group": "Fm-3m", "property": "magnetic ordering temperature, exchange couplings and magnons", "method": {"name": "r²SCAN+rVV10 fit to collinear orders' energies, with a classical Monte Carlo", "program": "The DFT code and UppASD 6.0.2", "known_error": "Our tests had too few crystals with such spins to give its error."}, "notes": ["These values belong to the calculated collinear order, which may well not be the real one, and another order would have others.", "The couplings are from the energies of collinear orders, with the relaxed crystal held. 8 runs were made, in cells of up to 36 atoms. The k-meshes have 6 to 18 points.", "The Curie–Weiss temperature is much rougher than an ordering temperature, and can have the wrong sign where couplings compete.", "With the same couplings, quantum spins S would have mean-field and Curie–Weiss temperatures (S + 1)/S times as large as these classical ones.", "The remaining notes are on the crystal's structure and ground state.", "Nearly all the compounds of At from which the hull is built are copies of like elements' compounds, so a missing competing phase is likelier than usual.", "Spin–orbit coupling, left out unless a result names it, is strong in At. In our r²SCAN tests it raised four astatides' formation energies by 0.2 eV per At atom, lowered KAtF₄'s by as much, and narrowed the astatides' gaps by up to 0.9 eV.", "A partly filled 5f shell has several states in r²SCAN, and a calculation can end in one that is up to 0.1 eV per atom above the lowest, with another gap and another ranking of the magnetic orders.", "The ground state's moments on neptunium are the spins alone, without the orbital moments that spin–orbit coupling brings. The real moments on neptunium, and their order, may be quite different, or they may vanish.", "Spin–orbit coupling, which is left out, splits the 5f bands of neptunium, and may change the band gap markedly.", "With moments on an open 5f shell, the gap in r²SCAN+rVV10 was typically one to two thirds of HSE06's in our tests, both without spin–orbit coupling, which may narrow them.", "r²SCAN+rVV10 can choose the wrong magnetic order, or give one to a crystal that really has none."], "caution": "Some of these results are doubtful; see the notes after them.", "values": {"neel_temperature_K": null}, "structure": {"cell": {"a": 12.079}, "sites": [["Cs", "8c", 0.25, 0.25, 0.25], ["Np", "4a", 0, 0, 0], ["At", "24e", 0.255, 0, 0]], "relaxed_in": "r²SCAN+rVV10", "starting_structure": "a guess, made by putting other elements into another crystal's structure, with its cell estimated from like compounds, by learned potentials and a fit to DFT's volumes"}, "ground_state": {"method": "r²SCAN+rVV10", "program": "dft", "energy_above_hull_meV_per_atom": 0, "magnetic_order": "antiferromagnetic"}, "notes_on_the_results": {"notes": ["The fit is too poor for any of the figures below to be given as a value. Such a misfit comes from couplings of more than two spins, from orbitals that are filled differently in different orders, or from longer couplings than could be fitted.", "They are fitted to E = −Σ J e·e over pairs of unit vectors, so a positive J favours parallel spins. There is 1 coupling, out to 8.5 Å, which takes in those of longer bonds. The fit misses the energies by 28 meV per spin, where those energies span 74 meV per spin. The spins are Np 3.0 μB, by the orders' net moments. Spin–orbit coupling is left out, and the functional describes the f moments of Np badly, so what follows may be far from the truth.", "The chief couplings in meV, each with the first atom's number of such neighbours and how their spins lie: Np–Np +2.13 (12 at 8.54 Å, 67% opposed).", "All of one atom's couplings add up to: Np −8.54 meV. In such a sum each counts as positive where it favours this order. In the model, parallel spins lie 17 meV per spin below this order, with the structure held.", "Cooled in UppASD, the model ends in another collinear order, 17 meV per spin below this order. In that state the Np–Np pairs at 8.54 Å that are opposed in this order have a mean cosine of +1.00. The gain is under twice what the fit misses its own energies by, so it doesn't show which state is really lower.", "In a classical Monte Carlo (UppASD) the cooled state orders at 79 K, against 99 K in mean field. That state isn't the collinear order that was calculated. The order's stiffness depends on distant couplings, which stand in for all longer ones, so the Monte Carlo's figure is rough. The Curie–Weiss temperature is +99 K for these classical spins."]}, "run_times": {"this_property": ["r²SCAN+rVV10 single point, 4 runs (18 atoms, spin-polarised): from 2.8 min (18 k-points) to 7.6 min (16 k-points) on 4 vCPUs (Intel Xeon), summing to 18 min.", "r²SCAN+rVV10 single point, 4 runs (36 atoms, spin-polarised): from 2.4 min (9 k-points) to 10 min (6 k-points) on 16 vCPUs (Intel Xeon), summing to 20 min.", "UppASD, classical Heisenberg Monte Carlo temperature scan with the model's ground state (2 spins and 12 couplings per cell, supercells of some thousands of spins): 19 s on 16 vCPUs (Intel Xeon).", "Together these used 6.7 vCPU-hours."]}}